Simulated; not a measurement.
{"title": "B dissolved in VC, between its sites and at its vacancies", "series": ["B in conducting carbides, at vacancies", "B in conducting carbides, between the sites", "Light impurities in VC, at C vacancies", "Light impurities in VC, at V vacancies", "Light impurities in VC, between the sites"], "method": "Plane-wave PAW DFT in VASP 6.6.1, in a neutral periodic cell of the ideal crystal, of fixed size, with no spin–orbit coupling. The supercells have no spin, though PBEsol tested the guest's main structures for a moment. The learned potentials PET-OMat-S 1.0 and PET-MAD-S 1.6 proposed structures and shaped the optimiser's steps, and give none of the values. r²SCAN relaxed them with quicker settings: a coarse 2×2×2 k-mesh, a smearing of 0.2 eV, a cutoff of 400 eV, and softer PAW datasets, some with fewer semicore shells. Those also gave the guest's force constants, by central differences with the host held still. Its final energies are single points at 500 eV, with the recommended or harder datasets, on a 5×5×5 mesh in the coarse mesh's density (Harris's energy), extrapolated from a smearing of 0.1 eV to none. For those each structure was given any symmetry that it had within 0.1 Å, and stretched to those datasets' lattice, which was relaxed at 800 eV. r²SCAN+rVV10, PBEsol and RPBE gave single points at those structures on the coarse mesh, stretched to each one's own lattice (for r²SCAN+rVV10 only to first order, by the pressure), and take r²SCAN's correction for the mesh and its force constants. Each relaxed its own gases and elements.", "search": "Each potential relaxed the guest from starts all over the crystal and within 2.8 Å of each vacancy, and shook the lowest forms. Forms with a neighbour of another element in the vacancy, and the guest at that neighbour's site, were also sought. r²SCAN screened the unlike low ones by single points, and relaxed the likeliest. A lower form can be missed, and the guest meets no other defect or guest. Twenty random cases were searched again, harder and from another seed but with the same potentials. They gave no lower interstitial, and one trap that was 0.04 eV lower. ", "definitions": "A solution energy is that of putting one guest atom in the crystal, in the lowest form found, and is positive where that costs energy. It's static unless it has the zero-point energies, of the guest and the gas alone. At a vacancy the guest may take the empty site or lie beside it, and the removed atom joins its own pure element (diamond; body-centred cubic V), so those energies are lower in a crystal that is poor in that element, and the sites are not for one equilibrium. A binding energy is that gained when an interstitial guest meets a vacancy that is already there. A solubility is the guests per host atom in equilibrium with 1 bar of each named gas, for an ideal gas and guests that don't meet. Above about −2 it only says how far the guest's activity must fall for the solution to be dilute, and any compound that the guest forms with the host would cap it. Values at a temperature count the guest's own harmonic vibrations and its equivalent places, but not the host's vibrations, expansion, melting or changes of phase, which can be worth a decade or two. A relaxation volume is the defect's swelling of the crystal at a fixed shape: the rise in the cell's pressure times its volume, over the bulk modulus for an even scaling of the perfect crystal. A free crystal's can differ much where the crystal is anisotropic or its atoms shift under pressure, and a small one even in sign. The strain energy is roughly what the even swelling would release, and hasn't been taken off.", "known_errors": "We found no sound measurement for this sort of guest and host, so these values are unchecked. In tests, a still finer mesh moved solution and binding energies by up to 0.07 eV (6%) in eight cases, harder datasets at 600 eV by up to 0.04 eV (1%) in six, and a self-consistent density moved five solution energies by up to 0.03 eV (1%). Seventeen metals' vacancies were within 3% of a second program's. The fine mesh's own correction can be 0.6 eV (20 to 60%), so the other methods, which borrow it, aren't wholly independent. The cell's size wasn't tested. Relaxation volumes come from the coarse mesh, and were up to 12% off for five interstitials, and probably about 20% for copper's vacancy, though one doubtful test gave 50%.", "doubts": ["In tests with spin in another program, r²SCAN gave this crystal moments, alone or around a vacancy, which are probably an error of that functional. These runs leave them out."], "host": {"name": "VC", "structure": "rock salt", "space_group": "Fm-3m (225)", "r²SCAN lattice constants, Å": [4.147, 4.147, 4.147], "r²SCAN bulk modulus, under a uniform stretch with no relaxation, GPa": 322, "supercell": "128 sites, about 12 Å or more from their images", "formation energy, eV per atom": {"r²SCAN": -0.58, "r²SCAN+rVV10": -0.59, "PBEsol": -0.53, "RPBE": -0.48}, "r²SCAN mean Bader charges, e": {"V": 1.58, "C": -1.58}}, "forms": {"as an interstitial": {"solution energy, eV": {"from α-rhombohedral B": {"static": {"r²SCAN": 1.78, "r²SCAN+rVV10": 1.8, "PBEsol": 1.59, "RPBE": 1.57}}, "from B₂H₆, leaving H₂": {"static": {"r²SCAN": 1.9, "r²SCAN+rVV10": 1.83, "PBEsol": 1.64, "RPBE": 1.7}, "with zero-point energies": {"r²SCAN": 1.59, "r²SCAN+rVV10": 1.52, "PBEsol": 1.34, "RPBE": 1.41}}}, "agreement": "r²SCAN, r²SCAN+rVV10, PBEsol and RPBE put the static solution energy from α-rhombohedral B from 1.57 to 1.80 eV, a spread of 13% of r²SCAN's value.", "log₁₀ of the solubility in this form": {"under B₂H₆ and H₂": {"100 °C": {"r²SCAN": -18.2, "r²SCAN+rVV10": -17.2, "PBEsol": -14.8, "RPBE": -15.7}, "400 °C": {"r²SCAN": -7.9, "r²SCAN+rVV10": -7.3, "PBEsol": -6.0, "RPBE": -6.5}, "800 °C": {"r²SCAN": -3.0, "r²SCAN+rVV10": -2.6, "PBEsol": -1.8, "RPBE": -2.1}}}, "r²SCAN's lowest form": {"form": "The guest lies 1.8 Å from the nearest site, which is one of C.", "guest's nearest atoms' distances, Å": {"C": [1.69, 1.69, 1.69, 1.69], "V": [2.08, 2.08, 2.08, 2.08]}, "guest's Bader charge, e": 1.17, "guest's Bader volume, Å³": 3.1, "quanta of the guest's vibrations, meV": [86, 86, 86], "relaxation volume, Å³": 7.0, "strain energy of the fixed cell, eV": 0.04, "atoms around the guest (x y z from it, Å)": "C -0.97 0.97 -0.97; C 0.97 0.97 0.97; C 0.97 -0.97 -0.97; C -0.97 -0.97 0.97; V -1.20 -1.20 -1.20; V -1.20 1.20 1.20; V 1.20 -1.20 1.20; V 1.20 1.20 -1.20; V -3.12 1.03 -1.03; V 1.03 1.03 3.12; V 1.03 -3.12 -1.03; V -1.03 1.03 -3.12; V -1.03 3.12 -1.03; V 1.03 3.12 1.03; V 1.03 -1.03 -3.12; V 3.12 1.03 1.03; V 3.12 -1.03 -1.03; V -3.12 -1.03 1.03; V -1.03 -3.12 1.03; V -1.03 -1.03 3.12; C -1.05 3.16 1.05; C -1.05 -1.05 -3.16"}}, "at the C vacancy": {"lone vacancy's formation energy, eV": {"r²SCAN": -0.55, "r²SCAN+rVV10": -0.45, "PBEsol": -0.58, "RPBE": -0.76}, "solution energy, with the making of the vacancy, eV": {"from α-rhombohedral B": {"static": {"r²SCAN": 0.23, "r²SCAN+rVV10": 0.24, "PBEsol": 0.17, "RPBE": 0.15}}, "from B₂H₆, leaving H₂": {"static": {"r²SCAN": 0.35, "r²SCAN+rVV10": 0.27, "PBEsol": 0.23, "RPBE": 0.29}, "with zero-point energies": {"r²SCAN": 0.03, "r²SCAN+rVV10": -0.05, "PBEsol": -0.09, "RPBE": -0.02}}}, "binding energy, eV": {"static": {"r²SCAN": 1.0, "r²SCAN+rVV10": 1.11, "PBEsol": 0.84, "RPBE": 0.66}, "with zero-point energies": {"r²SCAN": 1.0, "r²SCAN+rVV10": 1.12, "PBEsol": 0.85, "RPBE": 0.66}}, "agreement": "r²SCAN, r²SCAN+rVV10, PBEsol and RPBE put the static binding energy from 0.66 to 1.11 eV, a spread of 45% of r²SCAN's value.", "log₁₀ of the vacancies per host atom that would trap half of the guests": {"100 °C": {"r²SCAN": -13.6, "r²SCAN+rVV10": -15.1, "PBEsol": -11.5, "RPBE": -9.0}, "400 °C": {"r²SCAN": -7.6, "r²SCAN+rVV10": -8.4, "PBEsol": -6.4, "RPBE": -5.0}, "800 °C": {"r²SCAN": -4.8, "r²SCAN+rVV10": -5.3, "PBEsol": -4.1, "RPBE": -3.2}}, "in r²SCAN": {"form": "The guest is on a site of C, 0.0 Å from its centre.", "guest's nearest atoms' distances, Å": {"V": [2.12, 2.12, 2.12, 2.12, 2.12, 2.12]}, "guest's Bader charge, e": -1.18, "guest's Bader volume, Å³": 10.3, "quanta of the guest's vibrations, meV": [80, 80, 80], "relaxation volume, Å³": 1.4, "strain energy of the fixed cell, eV": 0.0, "atoms around the guest (x y z from it, Å)": "V -2.12 0.00 0.00; V 0.00 -2.12 0.00; V 0.00 0.00 2.12; V 0.00 0.00 -2.12; V 0.00 2.12 0.00; V 2.12 0.00 0.00; C 0.00 2.08 2.08; C 0.00 -2.08 -2.08; C 2.08 0.00 2.08; C 2.08 -2.08 0.00; C -2.08 0.00 -2.08; C -2.08 2.08 0.00; C 2.08 2.08 0.00; C 2.08 0.00 -2.08; C 0.00 2.08 -2.08; C -2.08 -2.08 0.00; C -2.08 0.00 2.08; C 0.00 -2.08 2.08"}}, "at the V vacancy": {"lone vacancy's formation energy, eV": {"r²SCAN": 4.51, "r²SCAN+rVV10": 4.73, "PBEsol": 4.19, "RPBE": 3.62}, "solution energy, with the making of the vacancy, eV": {"from α-rhombohedral B": {"static": {"r²SCAN": 3.67, "r²SCAN+rVV10": 3.79, "PBEsol": 3.36, "RPBE": 3.07}}, "from B₂H₆, leaving H₂": {"static": {"r²SCAN": 3.8, "r²SCAN+rVV10": 3.82, "PBEsol": 3.42, "RPBE": 3.21}, "with zero-point energies": {"r²SCAN": 3.47, "r²SCAN+rVV10": 3.5, "PBEsol": 3.1, "RPBE": 2.9}}}, "binding energy, eV": {"static": {"r²SCAN": 2.61, "r²SCAN+rVV10": 2.74, "PBEsol": 2.41, "RPBE": 2.11}, "with zero-point energies": {"r²SCAN": 2.62, "r²SCAN+rVV10": 2.76, "PBEsol": 2.43, "RPBE": 2.13}}, "agreement": "r²SCAN, r²SCAN+rVV10, PBEsol and RPBE put the static binding energy from 2.11 to 2.74 eV, a spread of 24% of r²SCAN's value.", "log₁₀ of the vacancies per host atom that would trap half of the guests": {"100 °C": {"r²SCAN": -35.7, "r²SCAN+rVV10": -37.6, "PBEsol": -33.1, "RPBE": -29.1}, "400 °C": {"r²SCAN": -20.0, "r²SCAN+rVV10": -21.0, "PBEsol": -18.6, "RPBE": -16.3}, "800 °C": {"r²SCAN": -12.7, "r²SCAN+rVV10": -13.4, "PBEsol": -11.8, "RPBE": -10.4}}, "the lone vacancy, in r²SCAN": "Its lowest form found isn't the plain one. Sites with no atom of their own within 0.7 Å: V (0.0 Å from the emptied site), C (2.1 Å from the emptied site), C (2.1 Å from the emptied site). An atom of C (0.8 Å from the emptied site) lies off the sites, or shares one. An atom of C (0.8 Å from the emptied site) lies off the sites, or shares one.", "in r²SCAN": {"form": "The guest lies 0.73 Å from the nearest site, which is one of V. Sites with no atom of their own within 0.7 Å: V (0.7 Å from the guest), C (2.5 Å from the guest). An atom of C (1.6 Å from the guest) lies off the sites, or shares one.", "guest's nearest atoms' distances, Å": {"C": [1.64, 1.65, 1.65, 1.71]}, "guest's Bader charge, e": 1.84, "guest's Bader volume, Å³": 2.4, "quanta of the guest's vibrations, meV": [63, 77, 92], "relaxation volume, Å³": 0.1, "strain energy of the fixed cell, eV": 0.0, "atoms around the guest (x y z from it, Å)": "C 0.80 1.01 -1.01; C 0.38 0.42 1.55; C 0.38 -1.55 -0.42; C -1.61 0.42 -0.42; V 0.43 -1.66 1.66; V -1.70 -1.65 -0.44; V -1.70 0.44 1.65; C 0.41 2.37 -0.49; C 0.41 0.49 -2.37; C -1.71 -1.65 1.65; V 0.40 2.53 1.68; V 0.40 -1.68 -2.53; V 2.46 0.44 1.80; V 2.46 -1.80 -0.44; V -1.74 0.43 -2.53; V -1.74 2.53 -0.43; C 2.46 -1.62 1.62; C -1.69 2.51 1.64; C -1.69 -1.64 -2.51"}}}, "run_times": ["a perfect crystal, relaxed in r²SCAN in VASP, 5 runs (1 to 12 atoms): 64 to 417 s each on 32 vCPUs (AMD EPYC, Intel Xeon).", "a perfect crystal, relaxed in PBEsol in VASP, 4 runs (1 to 12 atoms): 40 to 209 s each on 32 vCPUs (AMD EPYC, Intel Xeon).", "a perfect crystal, relaxed in RPBE in VASP, 4 runs (1 to 12 atoms): 35 to 324 s each on 32 vCPUs (AMD EPYC, Intel Xeon).", "a perfect crystal, relaxed in r²SCAN+rVV10 in VASP, 4 runs (1 to 12 atoms): 68 to 400 s each on 32 vCPUs (AMD EPYC, Intel Xeon).", "a reference gas, relaxed in r²SCAN in VASP, with its vibrations, 2 runs (2 to 8 atoms): 197 to 926 s each on 16 vCPUs (AMD EPYC).", "a reference gas, relaxed in PBEsol in VASP, with its vibrations, 2 runs (2 to 8 atoms): 195 to 347 s each on 16 vCPUs (AMD EPYC).", "a reference gas, relaxed in RPBE in VASP, with its vibrations, 2 runs (2 to 8 atoms): 90 to 338 s each on 16 vCPUs (AMD EPYC).", "a reference gas, relaxed in r²SCAN+rVV10 in VASP, with its vibrations, 2 runs (2 to 8 atoms): 550 to 2,376 s each on 16 vCPUs (AMD EPYC).", "single points in r²SCAN and r²SCAN+rVV10 in VASP, with Bader charges by critic2, and r²SCAN's levels on the fine mesh, 7 runs (127 to 129 atoms): 3,269 to 9,257 s each on 32 vCPUs (AMD EPYC, Intel Xeon).", "a PBEsol single point in VASP, on the coarse mesh, 7 runs (127 to 129 atoms): 887 to 1,510 s each on 16 vCPUs (AMD EPYC, Intel Xeon).", "a RPBE single point in VASP, on the coarse mesh, 7 runs (127 to 129 atoms): 889 to 1,544 s each on 16 vCPUs (AMD EPYC, Intel Xeon).", "a search for forms and paths with the learned potential PET-OMat-S 1.0, which only proposes structures (129 atoms): 569 s on 8 vCPUs (Intel Xeon).", "a search for forms and paths with the learned potential PET-MAD-S 1.6, which only proposes structures (129 atoms): 802 s on 8 vCPUs (Intel Xeon).", "the choice of the next runs, with any further paths from the learned potential PET-OMat-S 1.0, 4 runs: 2 to 4 s each on 4 vCPUs (AMD EPYC, Intel Xeon).", "a r²SCAN single point in VASP, to screen a proposed structure, 25 runs (127 to 129 atoms): 669 to 1,560 s each on 16 vCPUs (AMD EPYC, Intel Xeon).", "a r²SCAN relaxation in VASP, with the guest's force constants, 5 runs (128 to 129 atoms): 2,611 to 4,013 s each on 32 vCPUs (AMD EPYC, Intel Xeon).", "a r²SCAN search for a saddle in VASP, with the guest's force constants and a descent to its ends (129 atoms): 3,758 s on 32 vCPUs (AMD EPYC).", "PBEsol single points in VASP, with and without spin, 4 runs (128 to 129 atoms): 1,524 to 2,435 s each on 16 vCPUs (AMD EPYC, Intel Xeon).", "a search for single sites' forms with the learned potential PET-MAD-S 1.6, which only proposes structures, 2 runs (127 atoms): 349 to 352 s each on 4 vCPUs (Intel Xeon).", "a search for single sites' forms with the learned potential PET-OMat-S 1.0, which only proposes structures, 2 runs (127 atoms): 249 to 253 s each on 4 vCPUs (Intel Xeon).", "a r²SCAN relaxation in VASP, 5 runs (127 atoms): 1,426 to 2,489 s each on 32 vCPUs (AMD EPYC, Intel Xeon).", "a search for the guest's forms at a vacancy with the learned potential PET-OMat-S 1.0, which only proposes structures, 4 runs (128 atoms): 141 to 219 s each on 8 vCPUs (AMD EPYC, Intel Xeon).", "a search for the guest's forms at a vacancy with the learned potential PET-MAD-S 1.6, which only proposes structures, 2 runs (128 atoms): 185 to 409 s each on 8 vCPUs (AMD EPYC, Intel Xeon)."]}